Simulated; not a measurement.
{"formula": "TlGaP4O12", "space_group": "C2/m", "property": "Bader charges", "method": {"name": "r²SCAN, with Bader's analysis of the density", "program": "our DFT code", "known_error": "In our tests on over 100 crystals, our DFT code's and VASP's mean charges of an element differed by 0.01 e in the median, and by about 0.3 e at most, in perchlorates, where our DFT code's match a calculation with all the electrons."}, "notes": ["Sites are numbered by element in the order of the structure's list, and are given only where an element's atoms differ by 0.05 e or more.", "A Bader charge is not an oxidation state: in a salt it's usually smaller, and in an alloy it also counts how the atoms share the space.", "Our own script averages the atoms' charges, and gives any maximum of the density on a bond between two like atoms of a non-metal or metalloid to those atoms.", "The values leave out spin–orbit coupling.", "The remaining notes are on the crystal's structure and ground state.", "The gap in r²SCAN is typically 20 to 30% too narrow, by our tests.", "With spin–orbit coupling a gap in r²SCAN is usually too narrow, so it needn't be nearer the real one than the gap without."], "structure": {"cell": {"a": 16.913, "b": 12.421, "c": 5.141, "beta": 101.56}, "sites": [["Tl", "4i", 0.0938, 0, 0.7442], ["Ga", "4e", 0.25, 0.25, 0], ["P", "8j", 0.0781, 0.2275, 0.1625], ["P", "8j", 0.1922, 0.3805, 0.4694], ["O", "4g", 0, 0.2886, 0], ["O", "4i", 0.3364, 0, 0.6096], ["O", "8j", 0.0557, 0.1284, 0.2868], ["O", "8j", 0.1094, 0.3188, 0.3813], ["O", "8j", 0.1374, 0.2196, 0.9803], ["O", "8j", 0.2194, 0.3745, 0.7634], ["O", "8j", 0.2477, 0.1541, 0.6927]], "relaxed_in": "r²SCAN", "starting_structure": "a guess, made by putting other elements into another crystal's structure, and relaxing or resizing it with learned potentials"}, "values": {"mean_charges_e": {"Tl": 0.89, "Ga": 2.15, "P": 3.88, "O": -1.55}, "charges_of_unlike_sites_e": {"O1": -1.59, "O2": -1.6, "O3": -1.53, "O4": -1.6, "O5": -1.52, "O6": -1.51, "O7": -1.53}, "mean_basin_volumes_Å3": {"Tl": 29.6, "Ga": 6.6, "P": 2.9, "O": 16.1}}, "ground_state": {"method": "r²SCAN", "program": "our DFT code", "energy_above_hull_meV_per_atom": 0, "magnetic_order": "none"}, "notes_on_the_results": {"notes": ["The basins leave out 9% of the cell, where the density is under 0.001 electrons per bohr³."]}, "run_times": {"this_property": ["Our DFT code, r²SCAN single point with Bader charges (36 atoms, 81 k-points): 12 s on 16 vCPUs (AMD EPYC)."]}}